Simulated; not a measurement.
{"formula": "MnP3", "space_group": "Pnma", "property": "magnetic ground state among collinear orders", "method": {"name": "r²SCAN", "program": "dft", "known_error": "On metals of V to Ni other than oxides and halides in our tests, it told rightly whether a magnet has a net moment or is an antiferromagnet in 82 of 96, made strong magnets' net moments 14% too large on average, and gave moments to 13 of 22 that have no magnetic order. Its competing phases and elements may have used any of our builds. Put on one zero, their energies agreed within 0.13 meV per atom in nine of ten, but about one magnetic run in fifty ended in another state."}, "notes": ["The moments are spins alone, and a site's is that within a sphere whose radius is about 0.4 of its atom's shortest bond.", "A label such as P1 counts that element's sites, in the structure's order.", "Plain r²SCAN's moments in the antiferromagnetic metals that we tested were about right where the measured ones are large, but 1 to 2 μB too high where those are about 2 μB or less. Plain r²SCAN also gives moments, small or large, to many metals that have no magnetic order."], "caution": "Some of these results are doubtful; see the notes after them.", "values": {"magnetic_order": "antiferromagnetic", "kind_of_order_is_decided_in_this_method": true, "net_moment_μB_per_formula_unit": 0.0, "site_moments_μB": {"Mn": [1.77, -1.77], "P1": [0.04, -0.04], "P3": [0.04, -0.04]}, "list_of_orders": [{"order": "the ground state's order (spins opposed in none of the Mn–Mn pairs at 3.23 Å, all at 4.15 Å, none at 4.88 Å and none at 5.05 Å)", "energy_meV_per_magnetic_atom": -29}, {"order": "parallel spins", "energy_meV_per_magnetic_atom": 0}, {"order": "spins opposed in none of the Mn–Mn pairs at 3.23 Å, all at 4.15 Å, none at 4.88 Å and all at 5.05 Å", "energy_meV_per_magnetic_atom": 25}, {"order": "spins opposed in all of the Mn–Mn pairs at 3.23 Å, half at 4.15 Å, all at 4.88 Å and half at 5.05 Å", "energy_meV_per_magnetic_atom": 54}]}, "structure": {"cell": {"a": 14.924, "b": 3.228, "c": 4.881}, "sites": [["Mn", "4c", 0.1516, 0.25, 0.1592], ["P", "4c", 0.0145, 0.25, 0.348], ["P", "4c", 0.2946, 0.25, 0.9728], ["P", "4c", 0.3799, 0.25, 0.3457]], "relaxed_in": "r²SCAN", "starting_structure": "a guess, made by putting other elements into another crystal's structure, and relaxing or resizing it with learned potentials"}, "ground_state": {"method": "r²SCAN", "program": "dft", "energy_above_hull_meV_per_atom": 34}, "notes_on_the_results": {"notes": ["By their coarse meshes of k-points, the list's energies can be several meV off.", "Learned potentials relaxed some other structures of this formula and put them higher, and DFT didn't calculate them, so one may still be lower.", "Spins are parallel out to 3.23 Å, and opposed in all of the Mn–Mn pairs at 4.15 Å and in none at 4.88 Å. The spins form (100) layers 2.9 to 4.5 Å apart, two up and two down.", "This is the lowest state found from 12 collinear starts. The list's distances and energies, per Mn, are from rougher runs with fewer k-points, on one structure close to the final one. With the two compared states relaxed and with the full k-points, this state lies 28 meV per Mn below parallel spins. The list leaves out further states, from +58 up."]}}